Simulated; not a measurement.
{"film": "amorphous In–Ga–Zn oxide (In:Ga:Zn = 2:1:3)", "defect": "one added F", "series": "Added F atoms in amorphous In–Ga–Zn oxide (In:Ga:Zn = 2:1:3), from site to site", "method": "Plane-wave PAW DFT in our DFT code, at the one k-point (¼, ¼, ¼) and at the film's own fixed lattice. r²SCAN found the structures, with the middle of a smooth cutoff at 330 eV in the searches and then at 540 eV. HSE06, DD-PBE0 and HISS are single points at those structures, at 510 eV. DD-PBE0 has 1/ε∞ = 0.26 of exact exchange, by the film's calculated ε∞, and HISS is a double range-separated hybrid. An even number of electrons was relaxed without spin, and then tested for a lower magnetic state in r²SCAN, but not in the hybrids. \"HSE06, relaxed\" is no single point, but has each structure converged again in HSE06. At each charge DFT relaxed starting structures about the site. Where a first round of those gave a form of the wanted sort, with an even number of electrons, a learned potential proposed more. The lowest form of that sort was taken, which needn't be the lowest in the cell. Where hops were searched, it then settled, step by step, into any lower minimum that it reaches with its charge kept, either over less than 0.2 eV or, if that minimum is no hop away, by a way no higher than its lowest hop. The film wasn't annealed about it. Only the ion F⁻ was searched, between the film's atoms or in the place of an O that it pushes out. The first starts lay within about 3.5 Å of the chosen O, and were followed wherever they relaxed to. A hop moves the defect by over 1.5 Å, or changes which anions are bonded to each other. It keeps its charge all the way, and in r²SCAN has a barrier back of at least 0.15 eV. Ways on which the charge leaves for a band weren't aimed at, and don't count. A move of under 2.5 Å counts only if the ion both loses a metal and gains one. Changing places with an O was hardly searched. A hop may only cross the void that it's in, and leaving that can take several times as much, so the lowest doesn't show how mobile it is. A hop's barrier is r²SCAN's highest saddle over the start, with no zero-point energy or correction for images. Where it has several, those within 0.1 eV of that one were tested too, and some lower ones, as where its prefactor is large. Its rate adds the waiting time over any of them that lengthens the wait by a quarter or more in some method. An untested one may still be the slowest. A rate is along that one way, and counts no time in any minimum but the start. A hop's end may fall further. A single hop may be undone, so these aren't the activation energies of diffusion. Climbing-image nudged elastic bands (NEBs) ran towards the likeliest neighbouring minima. A saddle was sought at each hump, and any that converged was relaxed down both sides, until saddles, or NEBs with no hump, joined the two ends, or a few rounds had run. The lowest hops found are given, with each sort of end in turn. Rates are from harmonic transition-state theory with quantum modes and no thermal expansion, times Skodje and Truhlar's tunnelling factor for a parabolic barrier. A prefactor is one saddle's rate divided by exp(−barrier/kT), so it includes the zero-point energy, which the barrier leaves out. Every method's rate has r²SCAN's prefactor, in which any other mode within 15 cm⁻¹ of zero counts as 15. The modes are the whole cell's, at the lower cutoff. Structures and charges are r²SCAN's. A way that was still unjoined after a few rounds of NEBs was dropped, unless those put it under every joined hop, in which case more were run. In, Ga and Zn count as bonded to O, F or N within 2.65, 2.35 and 2.5 Å, and to Cl within 0.35 more. Two anions are bonded within 2.1 Å, or 2.3 with Cl. A metal's count of O leaves out an added O₂. Its bond to O is broken or made if it passes that length by 0.15 Å on both sides.", "film's_making": "The film is modelled by 7 cubic, periodic and stoichiometric cells of 162 atoms, with no surface and no hydrogen of their own. A learned potential cooled each from a melt, at 10 K/ps from 1,900 to 700 K, at no pressure. 3 more of this film's cells were dropped for beginning to crystallise. r²SCAN relaxed the cells to zero pressure, though a cube keeps a shear stress of about 1 GPa, and aged them: it put a vacancy (neutral, and +2) or a proton at each O, or a hydride beside each metal atom, relaxed, undid that and relaxed again, and kept any form that was over 0.04 eV lower with no O–O or metal–metal bond. A wider search can still find lower ones. A sputtered or ALD film isn't made so, and its structure may differ.", "known_errors": "At 14 sites of seven such defects in two compositions, r²SCAN's search was repeated with about twice the starts and paths. Two, of F and Cl in an O's place, found lower starts and hadn't ended. Of the others' 14 lowest barriers, eight stayed within 0.05 eV, and six fell, by 3 to 23%, so a lower hop is often missed. Converged again in cells four times as large, in r²SCAN at the lower cutoff, 13 barriers moved by 0.06 eV (root mean square; 4% of their mean), and one of them by about 20%. Another, which moves 26 atoms, didn't converge there. At the same structures, 94 r²SCAN barriers, none of them O₂'s, differed in VASP by 0.05 eV (root mean square; 4% of their mean), and the oxide ion's by 9%. Against the RPA at the same structures, 131 barriers of F, Cl, N₂ and the oxide ion differed by 8% in r²SCAN, 4% in HSE06, 5% in DD-PBE0 and 14% in HISS (root mean squares, over their mean of 1.3 eV). These defects' prefactors weren't tested, and nor was the harmonic approximation.", "lab_check": "We know of no measured barrier or rate that is surely this defect's, so these values are unchecked.", "cell": {"atoms": "In24 Ga12 Zn36 O90", "side_Å": 12.56, "film's_density_g/cm³": 6.06}, "site": "cell 1, site 117, an O that was chosen at random, apart from its cell's others", "charges": [{"charge": "−1", "start": {"it_is": "a fluoride ion", "its_anions": [{"atom": "F", "its_metals_(and_how_many_O_each_has)": "Zn at 1.97 Å (3 O), Zn at 2.05 Å (4 O), Zn at 2.45 Å (4 O)", "Bader_charge_e": -0.8}]}, "search": "21 relaxations at neighbouring places, 21 NEBs and 16 saddles, some of which may be the same", "hops": [{"hop": "F moves to another place", "its_move_Å": 2.43, "its_metals": {"kept": "none", "lost": "Zn3", "gained": "InZn"}, "saddles_on_the_way": 2, "at_the_highest": "a rearrangement on the way", "film's_change": {"furthest_move": "F by 2.43 Å", "move_over_0.5_Å": "1 F, 1 Zn and 2 O", "bonds_broken": "1 In–O and 1 Zn–O", "bonds_made": "2 Zn–O"}, "saddle": {"its_unstable_mode_moves_most": "Zn", "its_anions": [{"atom": "F", "its_metals_(and_how_many_O_each_has)": "Zn at 2.03 Å (4 O), In at 2.18 Å (5 O), Zn at 2.41 Å (4 O)", "Bader_charge_e": -0.8}], "moving_O's_metals": "Ga at 1.84 Å (4 O), Zn at 2.06 Å (5 O), In at 2.23 Å (5 O)", "atoms_within_3.5_Å_of_the_moving_O_xyz": "O 0.00 0.00 0.00; Ga 0.30 -1.82 0.05; Zn -1.91 0.34 0.71; In 1.66 1.32 0.67; Zn -0.91 0.00 -2.45; O 1.15 1.98 -1.49; O 2.12 -1.81 -0.19; F 0.06 2.76 1.04; O -2.50 -1.53 0.47; Zn -0.68 2.84 -0.86; O 0.00 -2.54 1.75; O -2.24 2.15 0.11; O -0.55 -2.98 -1.09; O -2.66 -0.13 -1.96; O -1.88 0.11 2.74", "imaginary_wavenumber_cm⁻¹": 77}, "end": {"it_is": "a fluoride ion", "its_anions": [{"atom": "F", "its_metals_(and_how_many_O_each_has)": "Zn at 2.06 Å (4 O), In at 2.09 Å (5 O)", "Bader_charge_e": -0.77}]}, "end_over_the_start_eV": {"r²SCAN": 0.56, "HSE06": 0.53, "DD-PBE0": 0.52, "HISS": 0.4, "HSE06, relaxed": 0.57}, "barrier_eV": {"r²SCAN": 0.81, "HSE06": 0.82, "DD-PBE0": 0.81, "HISS": 0.7, "HSE06, relaxed": 0.86}, "barrier's_range_across_methods": {"eV": 0.16, "percent_of_their_mean": 19}, "zero-point_change_eV": 0.04, "rates": {"100 °C": {"prefactor_THz": 0.99, "log10_of_the_rate_per_second": {"r²SCAN": 1.0, "HSE06": 0.9, "DD-PBE0": 1.0, "HISS": 2.5, "HSE06, relaxed": 0.4}, "range_in_decades": 2.1}, "250 °C": {"prefactor_THz": 1.3, "log10_of_the_rate_per_second": {"r²SCAN": 4.3, "HSE06": 4.2, "DD-PBE0": 4.3, "HISS": 5.3, "HSE06, relaxed": 3.9}, "range_in_decades": 1.5}, "400 °C": {"prefactor_THz": 1.4, "log10_of_the_rate_per_second": {"r²SCAN": 6.0, "HSE06": 6.0, "DD-PBE0": 6.1, "HISS": 6.9, "HSE06, relaxed": 5.7}, "range_in_decades": 1.2}}}, {"hop": "F moves to another place", "its_move_Å": 3.97, "its_metals": {"kept": "none", "lost": "Zn3", "gained": "In2Zn"}, "saddles_on_the_way": 1, "film's_change": {"furthest_move": "F by 3.97 Å", "move_over_0.5_Å": "1 F, 4 O and 1 Zn", "bonds_broken": "3 In–O", "bonds_made": "1 In–O, 3 Ga–O and 3 Zn–O"}, "saddle": {"its_unstable_mode_moves_most": "F", "its_anions": [{"atom": "F", "its_metals_(and_how_many_O_each_has)": "Zn at 2.02 Å (3 O), Zn at 2.16 Å (4 O), In at 2.27 Å (6 O)", "Bader_charge_e": -0.8}], "atoms_within_3.5_Å_of_the_moving_F_xyz": "F 0.00 0.00 0.00; Zn 0.01 1.17 -1.65; Zn 1.82 -1.16 0.15; In -1.48 -1.61 -0.61; O -1.77 0.43 -1.65; O 1.35 -0.30 2.04; O 0.58 -2.34 -0.78; O 0.27 2.49 0.46; Zn -0.43 -0.84 2.70; Zn 1.48 1.65 1.83; In -1.52 2.08 1.36; O -1.34 -2.15 1.63; O 0.42 -0.03 -3.27; O -1.42 0.81 3.02; Zn 0.66 -1.90 -2.84", "imaginary_wavenumber_cm⁻¹": 70}, "end": {"it_is": "a fluoride ion", "its_anions": [{"atom": "F", "its_metals_(and_how_many_O_each_has)": "In at 2.10 Å (4 O), In at 2.18 Å (6 O), Zn at 2.20 Å (4 O)", "Bader_charge_e": -0.79}]}, "end_over_the_start_eV": {"r²SCAN": 0.57, "HSE06": 0.59, "DD-PBE0": 0.58, "HISS": 0.54, "HSE06, relaxed": 0.62}, "barrier_eV": {"r²SCAN": 1.42, "HSE06": 1.42, "DD-PBE0": 1.43, "HISS": 1.48, "HSE06, relaxed": 1.45}, "barrier's_range_across_methods": {"eV": 0.06, "percent_of_their_mean": 4}, "zero-point_change_eV": 0.03, "rates": {"100 °C": {"prefactor_THz": 0.18, "log10_of_the_rate_per_second": {"r²SCAN": -8.0, "HSE06": -8.0, "DD-PBE0": -8.0, "HISS": -8.8, "HSE06, relaxed": -8.3}, "range_in_decades": 0.8}, "250 °C": {"prefactor_THz": 0.2, "log10_of_the_rate_per_second": {"r²SCAN": -2.4, "HSE06": -2.4, "DD-PBE0": -2.4, "HISS": -3.0, "HSE06, relaxed": -2.7}, "range_in_decades": 0.6}, "400 °C": {"prefactor_THz": 0.21, "log10_of_the_rate_per_second": {"r²SCAN": 0.7, "HSE06": 0.7, "DD-PBE0": 0.6, "HISS": 0.2, "HSE06, relaxed": 0.5}, "range_in_decades": 0.4}}}], "barriers_of_the_other_hops_that_were_found,_in_r²SCAN_at_the_lower_cutoff_eV": [1.54, 1.55, 1.59, 2.05, 2.57]}], "note_on_the_runs": "A run of rough relaxations has up to four, with the time of all and the steps of the longest.", "run_times": ["rough r²SCAN relaxations of a search, in our DFT code, 6 runs (163 atoms): 272 to 1,063 s each on 4 vCPUs (AMD EPYC, AMD EPYC 9755, Intel Xeon).", "rough r²SCAN bands, with their saddles and descents, in our DFT code, 21 runs (163 atoms): 474 to 3,556 s each on 4 vCPUs (AMD EPYC, AMD EPYC 9755, Intel Xeon).", "r²SCAN saddle search and single point, in our DFT code, 2 runs (163 atoms): 190 to 275 s each on 8 vCPUs (AMD EPYC, AMD EPYC 9755).", "single points in HSE06, DD-PBE0, HISS, with the search for lower states, in our DFT code, 4 runs (163 atoms): 38 to 104 s each on one H100.", "HSE06 saddle search and single point, in our DFT code, 2 runs (163 atoms): 26 to 30 s each on one H100.", "r²SCAN relaxation and single point, in our DFT code, 2 runs (163 atoms): 169 to 485 s each on 8 vCPUs (AMD EPYC, Intel Xeon).", "HSE06 relaxation and single point, in our DFT code, 2 runs (163 atoms): 21 to 25 s each on one H100.", "the whole cell's rough r²SCAN force constants, by finite differences, in our DFT code, 3 runs (163 atoms): 9,840 to 14,325 s each on 4 vCPUs (AMD EPYC).", "the whole cell's rough r²SCAN force constants, by finite differences, in our DFT code (163 atoms): 198 s on one H100.", "single points in r²SCAN, HSE06, DD-PBE0, HISS, with the search for lower states, in our DFT code, 2 runs (163 atoms): 40 to 53 s each on one H100."]}